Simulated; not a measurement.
{"formula": "Gd6MoO12", "space_group": "R-3", "property": "effective masses", "method": {"name": "r²SCAN without spin–orbit coupling or phonons, as the bare bands' conductivity masses, averaged over each edge's carriers at 300 K", "program": "The DFT code and BoltzTraP2 26.3.1", "known_error": "We have no test on magnets or on bands as narrow as its electrons' and holes', whose masses depend strongly on the functional, and whose real carriers often hop as small polarons."}, "notes": ["A carrier's mass is the harmonic mean over directions.", "The distance to the next band is the least at one k-point, among the states within 0.1 eV of the edge.", "Spin–orbit coupling on its heavy atoms can change the masses markedly.", "The moments are held in their order, which a real crystal may have lost at 300 K. Another order, even of nearly the same energy, can halve or double a heavy mass.", "Coordinates of k are in the reciprocal axes of the conventional cell.", "The remaining notes are on the crystal's structure and ground state.", "The gap in r²SCAN is typically 20 to 30% too narrow, by our tests.", "r²SCAN can choose the wrong magnetic order, or give one to a crystal that really has none."], "values": {"electron_mass_mₑ": 9.1, "electron_masses_by_direction_mₑ": {"in the ab plane": 15, "along c": 5.0}, "electron_density_of_states_mass_mₑ": 13, "effective_density_of_conduction_states_at_300_K_per_cm3": 1.2e+21, "conduction_bottom_at": "zone-boundary point k = (0.5, 0.5, 0)", "distance_to_the_next_conduction_band_of_its_spin_eV": 0.04, "hole_mass_mₑ": 5.7, "hole_masses_by_direction_mₑ": {"in the ab plane": 4.6, "along c": 11}, "hole_density_of_states_mass_mₑ": 15, "effective_density_of_valence_states_at_300_K_per_cm3": 1.5e+21, "valence_top_at": "near k = (0.39, −0.37, 0.25)", "distance_to_the_next_valence_band_of_its_spin_eV": 0.0}, "structure": {"cell": {"a": 9.884, "c": 9.473}, "sites": [["Gd", "18f", 0.0445, 0.2563, 0.6447], ["Mo", "3a", 0, 0, 0], ["O", "18f", 0.0342, 0.2243, 0.4014], ["O", "18f", 0.0392, 0.1812, 0.8895]], "relaxed_in": "r²SCAN", "starting_structure": "a guess, made by putting other elements into another crystal's structure, and relaxing or resizing it with learned potentials"}, "ground_state": {"method": "r²SCAN", "program": "dft", "energy_above_hull_meV_per_atom": 0, "magnetic_order": "antiferromagnetic"}, "run_times": {"this_property": ["r²SCAN single point with band energies, 6 runs (19 atoms, 160 k-points, spin-polarised): from 21 s (bands at 1 k-point) to 2.1 min (bands at 167 k-points) on 16 vCPUs, summing to 8.4 min.", "BoltzTraP2, band interpolation and Boltzmann transport (19 atoms, 12 bands, 464 irreducible k-points): 8 s on 4 vCPUs (AMD EPYC).", "Together these used 2.3 vCPU-hours."]}}